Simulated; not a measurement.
{"formula": "Fr2SbCl5", "space_group": "I4mm", "property": "relaxed structure and formation energy", "method": {"name": "r²SCAN+rVV10", "program": "dft", "known_error": "On compounds with a large volume per atom in our tests, it missed measured formation enthalpies by 0.06 eV per atom and volumes by 1.7% on average."}, "notes": ["A learned potential took the relaxation's first steps, and DFT finished it. No distortion of lower symmetry was looked for, except any that an order of spins or orbitals brings, so the crystal may be unstable against one.", "The values with spin–orbit coupling rest on a further run, with no atom moved. All the others leave it out.", "The hull is built from a list of measured and predicted phases of these elements, in the same method. Most of those were relaxed by a learned potential and then loosely by DFT, which in a few left the potential's cell as it was.", "A label such as Cl1 counts that element's sites, in the structure's order.", "The formation energy is relative to bcc Fr (a calculated form, as the solid has never been made), rhombohedral Sb and Cl₂ molecules.", "Our list of phases has no other structure of this formula, so none was compared.", "Nearly all the compounds of Fr from which the hull is built are copies of like elements' compounds, so a missing competing phase is likelier than usual.", "Francium has no stable isotope, so this crystal is radioactive.", "The gap of a halide in r²SCAN+rVV10 is typically 25 to 35% too narrow, by our tests."], "structure": {"cell": {"a": 7.753, "c": 9.483}, "sites": [["Fr", "4b", 0, 0.5, 0], ["Sb", "2a", 0, 0, 0.2369], ["Cl", "2a", 0, 0, 0.4884], ["Cl", "8c", 0.2391, 0.2391, 0.2517]], "relaxed_in": "r²SCAN+rVV10", "before_relaxation": {"source": "a guess, made by putting other elements into another crystal's structure, with its cell estimated from like compounds, by learned potentials and a fit to DFT's volumes", "space_group": "I4mm", "cell": {"a": 7.908, "c": 9.453}, "sites": [["Fr", "4b", 0, 0.5, 0], ["Sb", "2a", 0, 0, 0.2335], ["Cl", "2a", 0, 0, 0.4889], ["Cl", "8c", 0.2378, 0.2378, 0.2516]]}}, "values": {"formation_energy_eV_per_atom": -1.745, "energy_above_hull_meV_per_atom": 21, "band_gap_eV": 3.3, "gap_is_direct": false, "least_direct_gap_eV": 3.69, "density_g_per_cm3": 4.34, "volume_Å3_per_atom": 35.63, "magnetic_order": "none", "formation_energy_with_spin_orbit_eV_per_atom": -1.74, "band_gap_with_spin_orbit_eV": 3.26, "least_direct_gap_with_spin_orbit_eV": 3.63, "dimensions_of_bonding": 3, "is_polar": true, "nearest_neighbours_Å": {"Sb–Cl": 2.38, "Fr–Cl": 3.62}, "neighbours": {"Fr": "10 Cl (4 at 3.62, 4 at 3.64 and 2 at 3.88 Å)", "Sb": "5 Cl (1 at 2.38 and 4 at 2.63 Å) [SbCl₅ square pyramid]", "Cl1": "1 Sb at 2.38 Å and 4 Fr at 3.88 Å", "Cl2": "1 Sb at 2.63 Å and 4 Fr (2 at 3.62 and 2 at 3.64 Å)"}, "lowest_mixture_of_other_formulas": [{"formula": "Fr3Sb2Cl9", "space_group": "P-3m1", "share_of_atoms": 0.875, "formation_energy_eV_per_atom": -1.695, "structure_is_by_analogy": true}, {"formula": "FrCl", "space_group": "Pm-3m", "share_of_atoms": 0.125, "formation_energy_eV_per_atom": -2.266, "structure_is_by_analogy": true}], "energy_above_that_mixture_meV_per_atom": 21}, "notes_on_the_results": {"notes": ["The relaxed crystal is itself among the listed phases, one built by analogy with a form of Cs₂SbCl₅.", "No moments survive from a start with parallel spins.", "The band gap is indirect, from the zone-boundary point k = (0.5, 0.5, 0.5) to Γ. The least direct gap lies at the zone-boundary point k = (0.5, 0, 0.5). Here k is in the reciprocal axes of the conventional cell."]}, "run_times": {"relaxation_and_ground_state": ["The learned potential PET-MAD, first guess at the structure, which DFT may not use (8 atoms): 11 s on 4 vCPUs (AMD EPYC).", "r²SCAN+rVV10 single point, 2 runs (8 atoms): 33 s (3×3×3 k-mesh) and 1.8 min (45 k-points, spin-polarised) on 4 vCPUs (Intel Xeon).", "r²SCAN+rVV10 relaxation (8 atoms, 45 k-points, 8 steps): 3.9 min on 4 vCPUs (Intel Xeon).", "r²SCAN+rVV10 relaxation (8 atoms, 5×5×5 k-mesh, 2 steps): 28 s on 16 vCPUs (Intel Xeon).", "r²SCAN+rVV10 single point with band energies, 2 runs (8 atoms, 45 k-points): 54 s (bands at 30 k-points) and 62 s (bands at 38 k-points) on 4 vCPUs (Intel Xeon).", "r²SCAN+rVV10+SOC single point with band energies (8 atoms, 3×3×3 k-mesh, bands at 11 k-points): 27 s on 16 vCPUs (AMD EPYC).", "Together these used 48 vCPU-minutes."]}}